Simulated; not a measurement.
{"property": "nucleation of a metal on a surface: a small cluster, flat against heaped", "metal": "In", "atoms": 3, "substrate": "Ru(0001), with a full layer of H in fcc hollows", "series": ["In clusters on Ru(0001), with a full layer of H in fcc hollows, by the number of atoms", "Clusters of 3 atoms on Ru(0001), with a full layer of H in fcc hollows, by the metal", "Clusters of 3 In atoms, by the substrate"], "slab": "The slab was cut from the bulk crystal, with 4 atomic layers. The lowest 2 are held at the bulk's places. Its cell has 80 atoms.", "method": "Plane-wave PAW DFT, with a dipole correction, a 3×3 k-mesh and 0.15 eV of Gaussian smearing, from which the energies are extrapolated to none. r²SCAN+rVV10 (cutoff 510 eV) chose the structures. RPBE (510 eV) and PBEsol (510 eV) relaxed those again wherever they give a value, with no wider search. All are on r²SCAN+rVV10's lattice. In the DFT code each final energy had a search for lower electronic states with collinear spins, which doesn't try every magnetic order. There is no spin–orbit, zero-point or thermal term, and no vibrations were calculated. The free atom is in each method's lowest state, which needn't be the real atom's.", "search": "The learned potentials PET-MAD-S v1.6.0 and PET-OMat-S v1.0.0 (with D3) and a third one relaxed 370 random, grown and altered starts, and any that split or came within 4.3 Å of its periodic image was dropped. r²SCAN+rVV10 at 450 eV on a 2×2 k-mesh shifted off Γ began to relax 12 of their low structures, and went on with 7, of which 3 had the full settings. A potential also chose some of the relaxations' steps, but every structure here ends on DFT's own forces (at most 0.06 eV/Å, or 0.08 in the other relaxed methods).", "definitions": "A cluster is heaped if an atom sits on top of others, or stands over 1.2 Å above one and clearly further from the slab, so an upright one counts. Any other is called flat, and can be tilted, puckered or even three-dimensional. Either may be a saddle. One under which a bond of the slab has parted counts apart, as reacted. Reactions, alloying and defects weren't searched for. But for their difference, the energies are of the lower of flat and heaped, and a positive binding is a gain.", "known_errors": "This method missed our own marks against measurements. In r²SCAN+rVV10, dimers' binding on metals had a median error of 47% (0.09 eV; always guessing the measured median gives 34%), too strong in 6 of 14, with the right sign in 10 of 11 changes over 0.1 eV. Lone atoms' binding, nearly all on metals, had a median error of 26% (0.53 eV; always guessing the measured median gives 15%), too strong in 21 of 26, with the right sign in 48 of 62 changes over 0.1 eV. Whether the flat cluster of six is the lower gave the observed wetting in 50 of 59 pairs, and wrongly said 'wets' in 9 and 'does not wet' in 0, while guessing that metals alone are wetted gets 50. No nitride, silica or passivated face was among these. A search of twice the effort from another seed, on 25 random pairs of this sort, ended over 0.1 eV lower for 8 of 129 structures and as much higher for 1 (by at most 1.2 eV, or 11% of that one's binding against free atoms). It found 6 forms that the first hadn't, and missed 3. With a denser mesh (and a metal one layer thicker) or a wider sheet, the binding per atom of 12 clusters of four against free atoms moved by at most 0.09 eV (2%). Heaped less flat moved by at most 0.11 eV (10% of its mean size), but for one case whose new search missed the lowest heap, by 2.0 eV.", "energies_eV": {"heaped less flat, for the whole cluster (positive if flat is lower)": {"r²SCAN+rVV10": 0.74, "RPBE": 0.54, "PBEsol": 0.72}, "binding per atom, against lone adatoms": {"r²SCAN+rVV10": 0.05, "RPBE": -0.04, "PBEsol": 0.08}, "binding of the last atom, against a lone adatom": {"r²SCAN+rVV10": 0.12, "RPBE": -0.04, "PBEsol": 0.17}, "binding per atom, against free atoms": {"r²SCAN+rVV10": 2.61, "RPBE": 1.86, "PBEsol": 2.64}}, "agreement_on_the_sign": {"heaped less flat, for the whole cluster (positive if flat is lower)": "all 3 methods agree", "binding per atom, against lone adatoms": "too close to tell, as a value is within 0.04 eV of zero"}, "structures_in_r²SCAN+rVV10": {"surface_cell_ang": [[10.79, 0.0], [-5.39, 9.34]], "flat": {"shape": "planar", "raised_atoms": 0, "distances_between_neighbours_ang": [3.34, 3.35, 3.35], "each_atom's_nearest_in_the_slab_ang": ["H 2.27, H 2.28, H 2.57", "H 2.27, H 2.28, H 2.57", "H 2.28, H 2.28, H 2.58"], "heights_over_the_clean_slab's_highest_atom_but_H_ang": [2.76, 2.76, 2.76], "largest_move_of_a_slab_atom_but_H_ang": 0.03, "bader_charge_e": 1.28, "atoms'_Hirshfeld_moments_muB": [0.0, 0.0, 0.0], "moment_of_the_cell_muB": 0.0, "work_function_eV": 4.35, "binding_within_the_cluster_lifted_off_and_frozen_eV": 2.81, "binding_of_that_frozen_cluster_to_the_slab_eV": 5.03, "distance_to_its_periodic_image_ang": 7.4, "atoms_from_its_middle_ang": ["In 0.00 1.93 0.00", "In -1.67 -0.96 0.00", "In 1.68 -0.97 0.00"], "nearest_slab_atoms_ang": ["H -2.73 0.05 -1.74", "H -1.41 2.34 -1.74", "H 2.73 0.05 -1.74", "H 1.33 -2.39 -1.74", "H 1.41 2.34 -1.74", "H -1.33 -2.39 -1.74", "H 0.00 0.00 -1.70", "Ru -2.71 -1.57 -2.73", "Ru 0.00 3.13 -2.73", "Ru 2.71 -1.57 -2.73", "H -4.03 -2.33 -1.70", "H 0.00 4.66 -1.70", "H 4.04 -2.33 -1.70", "Ru -1.35 0.78 -2.73", "Ru 1.36 0.78 -2.74", "Ru 0.00 -1.57 -2.74"]}, "heaped": {"shape": "planar", "raised_atoms": 1, "distances_between_neighbours_ang": [3.06, 3.06, 3.28], "each_atom's_nearest_in_the_slab_ang": ["H 2.14, H 2.21, H 2.42", "H 2.14, H 2.22, H 2.42", "H 4.00"], "heights_over_the_clean_slab's_highest_atom_but_H_ang": [2.55, 2.55, 5.03], "largest_move_of_a_slab_atom_but_H_ang": 0.05, "bader_charge_e": 1.1, "atoms'_Hirshfeld_moments_muB": [0.0, 0.0, 0.0], "moment_of_the_cell_muB": 0.0, "work_function_eV": 3.88, "binding_within_the_cluster_lifted_off_and_frozen_eV": 3.09, "binding_of_that_frozen_cluster_to_the_slab_eV": 4.01, "distance_to_its_periodic_image_ang": 7.5, "atoms_from_its_middle_ang": ["In 1.64 -0.24 -0.83", "In -1.64 -0.24 -0.83", "In 0.00 0.48 1.65"], "nearest_slab_atoms_ang": ["H -2.77 0.69 -2.39", "H 2.77 0.69 -2.39", "H 1.33 -1.80 -2.37", "H -1.33 -1.80 -2.37", "H 0.00 0.71 -2.34", "Ru 2.71 -0.96 -3.34", "Ru -2.71 -0.96 -3.34", "Ru -1.35 1.41 -3.36", "Ru 1.36 1.41 -3.36", "Ru 0.00 -0.95 -3.37", "H 4.04 -1.71 -2.32", "H -4.03 -1.71 -2.32"]}}, "lone_adatom": {"binding_against_the_free_atom_eV": {"r²SCAN+rVV10": 2.56, "RPBE": 1.9, "PBEsol": 2.56}, "in_r²SCAN+rVV10": {"each_atom's_nearest_in_the_slab_ang": ["H 2.36, H 2.37, H 2.37"], "heights_over_the_clean_slab's_highest_atom_but_H_ang": [2.76], "largest_move_of_a_slab_atom_but_H_ang": 0.02, "bader_charge_e": 0.55, "atoms'_Hirshfeld_moments_muB": [0.0], "moment_of_the_cell_muB": 0.0, "work_function_eV": 4.59}}, "free_atom's_unpaired_electrons": {"r²SCAN+rVV10": 1.0, "RPBE": 1.0, "PBEsol": 1.0}, "clean_slab_in_r²SCAN+rVV10": {"work_function_eV": 5.06}, "other_runs": "Those of the lone adatom, the clean slab and the other references are in this pair's record of two atoms, and each smaller cluster's in its own.", "run_times": ["relaxations with a learned potential, and not DFT, 3 runs (83 atoms): 1 to 12 s each on one shared H100.", "search for a cluster's structures on the learned potential PET-MAD-S v1.6.0 (83 atoms): 248 s on 8 vCPUs (Intel Xeon).", "search for a cluster's structures on the learned potential PET-OMat-S v1.0.0 (83 atoms): 199 s on 8 vCPUs (Intel Xeon).", "r²SCAN+rVV10 points of a first look at a cluster, in the DFT code, 2 runs (83 atoms): 98 to 173 s each on 8 vCPUs (AMD EPYC 9755, Intel Xeon).", "r²SCAN+rVV10 points of a first look at a cluster (first steps chosen on PET-MAD-S v1.6.0, corrected to them), in the DFT code, 6 runs (83 atoms): 91 to 113 s each on 8 vCPUs (AMD EPYC, AMD EPYC 9755, Intel Xeon).", "r²SCAN+rVV10 points of a first look at a cluster (first steps chosen on PET-OMat-S v1.0.0, corrected to them), in the DFT code, 4 runs (83 atoms): 90 to 150 s each on 8 vCPUs (AMD EPYC 9755, Intel Xeon).", "r²SCAN+rVV10 points that relax a cluster (first steps chosen on PET-MAD-S v1.6.0, corrected to them), in the DFT code, 3 runs (83 atoms): 55 to 192 s each on 8 vCPUs (AMD EPYC, Intel Xeon).", "r²SCAN+rVV10 points that relax a cluster (first steps chosen on PET-OMat-S v1.0.0, corrected to them), in the DFT code (83 atoms): 280 s on 8 vCPUs (AMD EPYC).", "r²SCAN+rVV10 points that relax a cluster, with the search for lower states (first steps chosen on PET-OMat-S v1.0.0, corrected to them), in the DFT code (83 atoms): 847 s on 16 vCPUs (AMD EPYC).", "r²SCAN+rVV10 points that relax a cluster, with the search for lower states, in the DFT code (83 atoms): 1,071 s on 16 vCPUs (AMD EPYC).", "r²SCAN+rVV10 points that relax a cluster, with the search for lower states (first steps chosen on PET-MAD-S v1.6.0, corrected to them), in the DFT code (83 atoms): 1,703 s on 16 vCPUs (Intel Xeon).", "RPBE points that relax a cluster, with the search for lower states, in the DFT code (83 atoms): 813 s on 16 vCPUs (Intel Xeon).", "PBEsol points that relax a cluster, with the search for lower states, in the DFT code (83 atoms): 592 s on 16 vCPUs (Intel Xeon).", "r²SCAN+rVV10 single points of a cluster lifted off its slab, with the search for lower states, in the DFT code, 2 runs (3 atoms): 147 to 229 s each on 8 vCPUs (AMD EPYC, Intel Xeon).", "RPBE points that relax a cluster, with the search for lower states (first steps chosen on PET-MAD-S v1.6.0, corrected to them), in the DFT code (83 atoms): 673 s on 16 vCPUs (Intel Xeon).", "PBEsol points that relax a cluster, with the search for lower states (first steps chosen on PET-MAD-S v1.6.0, corrected to them), in the DFT code (83 atoms): 449 s on 16 vCPUs (Intel Xeon)."]}